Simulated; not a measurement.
{"formula": "RaYF5", "space_group": "C2/c", "property": "effective masses", "method": {"name": "r²SCAN without spin–orbit coupling or phonons, as the bare bands' conductivity masses, averaged over each edge's carriers at 300 K", "program": "The DFT code and BoltzTraP2 26.3.1"}, "notes": ["A carrier's mass is the harmonic mean over directions.", "The distance to the next band is the least at one k-point, among the states within 0.1 eV of the edge.", "Spin–orbit coupling on its heavy atoms can change the masses markedly.", "The remaining notes are on the crystal's structure and ground state.", "Nearly all the compounds of Ra from which the hull is built are copies of like elements' compounds, so a missing competing phase is likelier than usual.", "The gap of a halide in r²SCAN is typically 25 to 35% too narrow, by our tests."], "caution": "Some of these results are doubtful; see the notes after them.", "values": {"electron_mass_mₑ": 0.57, "electron_masses_by_direction_mₑ": {"at 18° from [10−1]": 0.54, "along b": 0.56, "at 2° from [101]": 0.62}, "electron_density_of_states_mass_mₑ": 0.55, "effective_density_of_conduction_states_at_300_K_per_cm3": 1e+19, "conduction_bottom_at": "Γ", "distance_to_the_next_conduction_band_eV": 0.5, "hole_mass_mₑ": 9.6, "hole_masses_by_direction_mₑ": {"at 23° from the normal to the bc plane": 4.8, "at 14° from [10−1]": 17, "along b": 23}, "hole_density_of_states_mass_mₑ": 9.8, "effective_density_of_valence_states_at_300_K_per_cm3": 7.7e+20, "valence_top_at": "Γ", "distance_to_the_next_valence_band_eV": 0.0}, "structure": {"cell": {"a": 4.498, "b": 16.413, "c": 5.966, "beta": 92.36}, "sites": [["Ra", "4e", 0, 0.1709, 0.25], ["Y", "4e", 0, 0.4275, 0.25], ["F", "4e", 0, 0.885, 0.25], ["F", "8f", 0.0123, 0.3192, 0.0167], ["F", "8f", 0.2232, 0.4672, 0.5888]], "relaxed_in": "r²SCAN", "starting_structure": "a guess, made by putting other elements into another crystal's structure, with its cell estimated from like compounds, by learned potentials and a fit to DFT's volumes"}, "ground_state": {"method": "r²SCAN", "program": "dft", "energy_above_hull_meV_per_atom": 7, "magnetic_order": "none"}, "notes_on_the_results": {"on_the_method": {"known_error": "We have no test on bands as narrow as its holes', whose masses depend strongly on the functional, and whose real carriers often hop as small polarons, while in our tests the electrons' masses of 12 semiconductors were 8% off HSE06's."}}, "run_times": {"this_property": ["r²SCAN single point with band energies, 5 runs (14 atoms, 40 k-points): from 11 s (bands at 92 k-points) to 33 s (bands at 320 k-points) on 16 vCPUs (Intel Xeon), summing to 2.1 min.", "BoltzTraP2, band interpolation and Boltzmann transport (14 atoms, 11 bands, 474 irreducible k-points): 9 s on 4 vCPUs (AMD EPYC).", "Together these used 34 vCPU-minutes."]}}